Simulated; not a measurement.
{"series": "Paramagnetic pairs with O on a site of N in wurtzite GaN, at the charge 0", "what_changes": "its partner (a small v is a vacancy)", "about": "These values are gathered from the members' own records, and the series may have further members that aren't given here. A pair of members is compared in the methods that have both. The methods disagree on it if two put it in opposite orders, each by more than any stated margin, and it's otherwise too close to tell if one is within that margin. Signs are counted likewise. A percentage is null where the mean size is within the margin. Agreement between methods doesn't show that they're right.", "quantities": [{"quantity": "the principal hyperfine coupling of ⁶⁹Ga, for the shell and along the axis where it's largest in HSE06, in MHz", "methods_and_checks": ["These are calculated by DFT in VASP, in HSE06, a dielectric-dependent PBE0, r²SCAN and PBEsol, all at HSE06's static structure, with no spin–orbit coupling. Even in the hybrids, a small isotropic part can be off by tens of per cent or more for that reason, as each record's tests on radicals show. Each cell has one k-point. For the same spin density a coupling goes as 1/S. Against measured couplings, HSE06's median error in size was 7% for nuclei other than transition-metal guests' own, which passed our check, and 39% for those, which missed it: d³ and d⁵ ions were too small, and the d⁷ and d⁸ ions of Co, Ni and Cu too large."], "members": [{"member": "Fe_Ga, S = 2", "HSE06": 11.9, "DD-PBE0": 12.8, "r²SCAN": 13.3, "PBEsol": 15.0}, {"member": "Li_Ga, S = 1/2", "HSE06": -101.0, "DD-PBE0": -96.6, "r²SCAN": -99.8, "PBEsol": -71.8}, {"member": "Mn_Ga, S = 5/2", "HSE06": 10.7, "DD-PBE0": 11.5, "r²SCAN": 12.8, "PBEsol": 14.7}, {"member": "v_Ga, S = 1", "note": "another state is close", "HSE06": -51.9, "DD-PBE0": -49.5, "r²SCAN": -51.8, "PBEsol": -42.8}], "agreement": {"margin": 1.0, "all methods": {"on_each_member's_sign": {"agree": 4, "disagree": 0}, "on_each_pair's_order": {"agree": 5, "disagree": 0, "too_close_to_tell": 1}}, "DD-PBE0 against HSE06": {"on_each_member's_sign": {"agree": 4, "disagree": 0}, "on_each_pair's_order": {"agree": 6, "disagree": 0}, "mean_difference": 2.13, "mean_absolute_difference_as_percent_of_the_mean_size": 4.8, "mean_absolute_difference_in_changes_between_members_as_percent_of_their_mean_size": 3.1}, "r²SCAN against HSE06": {"on_each_member's_sign": {"agree": 4, "disagree": 0}, "on_each_pair's_order": {"agree": 5, "disagree": 0, "too_close_to_tell": 1}, "mean_difference": 1.2, "mean_absolute_difference_as_percent_of_the_mean_size": 2.7, "mean_absolute_difference_in_changes_between_members_as_percent_of_their_mean_size": 1.5}, "PBEsol against HSE06": {"on_each_member's_sign": {"agree": 4, "disagree": 0}, "on_each_pair's_order": {"agree": 5, "disagree": 0, "too_close_to_tell": 1}, "mean_difference": 11.4, "mean_absolute_difference_as_percent_of_the_mean_size": 25.9, "mean_absolute_difference_in_changes_between_members_as_percent_of_their_mean_size": 20.8}}}, {"quantity": "the principal hyperfine coupling of ¹⁴N, for the shell and along the axis where it's largest in HSE06, in MHz", "methods_and_checks": ["These are calculated by DFT in VASP, in HSE06, a dielectric-dependent PBE0, r²SCAN and PBEsol, all at HSE06's static structure, with no spin–orbit coupling. Even in the hybrids, a small isotropic part can be off by tens of per cent or more for that reason, as each record's tests on radicals show. Each cell has one k-point. For the same spin density a coupling goes as 1/S. Against measured couplings, HSE06's median error in size was 7% for nuclei other than transition-metal guests' own, which passed our check, and 39% for those, which missed it: d³ and d⁵ ions were too small, and the d⁷ and d⁸ ions of Co, Ni and Cu too large."], "members": [{"member": "Fe_Ga, S = 2", "HSE06": 4.3, "DD-PBE0": 4.5, "r²SCAN": 5.53, "PBEsol": 4.92}, {"member": "Li_Ga, S = 1/2", "HSE06": 101.0, "DD-PBE0": 95.2, "r²SCAN": 114.0, "PBEsol": 63.2}, {"member": "Mn_Ga, S = 5/2", "HSE06": 1.49, "DD-PBE0": 1.59, "r²SCAN": 2.62, "PBEsol": 1.65}, {"member": "v_Ga, S = 1", "note": "another state is close", "HSE06": 56.2, "DD-PBE0": 53.2, "r²SCAN": 65.0, "PBEsol": 40.8}], "agreement": {"margin": 1.0, "all methods": {"on_each_member's_sign": {"agree": 4, "disagree": 0}, "on_each_pair's_order": {"agree": 6, "disagree": 0}}, "DD-PBE0 against HSE06": {"on_each_member's_sign": {"agree": 4, "disagree": 0}, "on_each_pair's_order": {"agree": 6, "disagree": 0}, "mean_difference": -2.12, "mean_absolute_difference_as_percent_of_the_mean_size": 5.6, "mean_absolute_difference_in_changes_between_members_as_percent_of_their_mean_size": 6.0}, "r²SCAN against HSE06": {"on_each_member's_sign": {"agree": 4, "disagree": 0}, "on_each_pair's_order": {"agree": 6, "disagree": 0}, "mean_difference": 6.04, "mean_absolute_difference_as_percent_of_the_mean_size": 14.8, "mean_absolute_difference_in_changes_between_members_as_percent_of_their_mean_size": 12.3}, "PBEsol against HSE06": {"on_each_member's_sign": {"agree": 4, "disagree": 0}, "on_each_pair's_order": {"agree": 6, "disagree": 0}, "mean_difference": -13.1, "mean_absolute_difference_as_percent_of_the_mean_size": 33.1, "mean_absolute_difference_in_changes_between_members_as_percent_of_their_mean_size": 37.3}}}]}